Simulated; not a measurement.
{"formula": "CaAu2Al4Si", "space_group": "P4/nmm", "property": "plasma frequency and Fermi velocity", "method": {"name": "r²SCAN", "program": "The DFT code and BoltzTraP2 26.3.1", "known_error": "In our tests on 28 metals, its plasma frequencies missed the measured ones by 13% in the median and were mostly too high, most of all in the magnets Fe and FeSn, at 1.7 and 2.6 times the measured."}, "notes": ["BoltzTraP2 interpolated the bands from 1152 irreducible k-points. The sums over the Fermi surface are at 300 K, without spin–orbit coupling. The plasma frequency is Drude's, unscreened. All electrons are taken to have one mean free path λ, which isn't calculated. Correlations that make electrons heavier are left out."], "structure": {"origin_choice": 2, "cell": {"a": 5.989, "c": 8.385}, "sites": [["Ca", "2a", 0.75, 0.25, 0], ["Au", "2b", 0.75, 0.25, 0.5], ["Au", "2c", 0.25, 0.25, 0.1459], ["Al", "8j", 0.0012, 0.0012, 0.3215], ["Si", "2c", 0.25, 0.25, 0.8539]], "relaxed_in": "r²SCAN", "starting_structure": "a guess, made by putting other elements into another crystal's structure, and relaxing or resizing it with learned potentials"}, "values": {"plasma_frequency_eV": 4.56, "rms_fermi_velocity_1e5_m_per_s": 8.42, "resistivity_times_mean_free_path_1e-16_ohm_m2": 21.1, "lowest_plasma_frequency_eV": 3.95, "highest_plasma_frequency_eV": 4.84, "resistivity_times_mean_free_path_along_best_axis_1e-16_ohm_m2": 19.3, "resistivity_times_mean_free_path_along_worst_axis_1e-16_ohm_m2": 26.3}, "ground_state": {"method": "r²SCAN", "program": "dft", "energy_above_hull_meV_per_atom": 0, "magnetic_order": "none"}, "notes_on_the_results": {"notes": ["The plasma frequency is 4.84 eV in the ab plane and 3.95 along c, with a root mean square of 4.56. On their own k-mesh, these sums have 0.21 states per eV and atom at the Fermi level.", "The resistivity times λ is 19.3 × 10⁻¹⁶ Ω m² in the ab plane and 26.3 along c, with a harmonic mean of 21.1."]}, "run_times": {"this_property": ["r²SCAN single point with band energies, 9 runs (16 atoms, 150 k-points): from 12 s (bands at 39 k-points) to 29 s (bands at 1,152 k-points) on 16 vCPUs (AMD EPYC), summing to 2.7 min.", "BoltzTraP2, band interpolation and Boltzmann transport, 5 runs (16 atoms, 6 bands): from 6 s (39 irreducible k-points) to 16 s (1,152 irreducible k-points) on 4 vCPUs (AMD EPYC), summing to 45 s.", "Together these used 47 vCPU-minutes."]}}